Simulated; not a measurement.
{"material": "P4₂/mnm MgF₂(101) on Pnma MgB₄(001)", "family": "junctions of semiconductors and insulators", "design": {"substrate": "MgB4", "film": "MgF2", "fit": 1}, "method": "One abrupt interface between two stoichiometric slabs in vacuum, at 0 K, with the film strained to the substrate. Each crystal was relaxed beforehand in r²SCAN+rVV10 in VASP. The learned potential PET-MAD ranked its faces and endings, and with D3 chose the arrangement, and but for a ferromagnet set the film's thinning and inner displacements and each slab's far face, which DFT holds as they are. r²SCAN+rVV10 in our DFT code (PAW, 480 eV, dipole correction) relaxed up to 6 Å on each side of the interface, and the same atoms of each slab alone, for up to three pairs of endings. The values are those of the pair with the highest work of separation less what its two cuts cost in the potential. Band edges are those of the unstrained bulk crystals in HSE06, plus any spin–orbit shift from r²SCAN in VASP, lined up by the atoms' potentials in each slab's middle, and followed to the interface along any field there.", "check_against_measurements": {"summary": "The valence offsets were compared with published measurements on 103 pairs, whatever face was measured, and the conduction offsets on 40, many of them derived from measured gaps. They were 0.91 and 0.93 eV off (root mean square). Half of the valence offsets were within 0.38 eV, but 19 missed by over 1 eV, and the worst by 3.9 eV. Sorted afterwards, those with a face that is said to be made neutral by a partly filled plane, or with a warning of a field, did no better than predicting no change, and those with a gap of over 6 eV were about 1.2 eV off. The work and the dipole are unchecked. About a fifth of the library was added after this comparison: most of its magnets, ordered alloys and semimetals, every crystal of over 24 atoms, and those with Pr, Nd or a noble gas.", "properties": {"valence offset": {"bar": "missed, with a mean error in a change of 0.92 eV, against a bar of 0.35 and 1.76 for predicting no change", "least_change_taken_as_resolved": "0.95 eV"}, "conduction offset": {"bar": "missed, with a mean error in a change of 0.70 eV, against a bar of 0.35 and 1.42 for predicting no change", "least_change_taken_as_resolved": "0.95 eV"}}}, "known_limit": "Where a line on other endings gives only their values, their warnings weren't printed. Such an ending may have a field, charge in its bands, next to no gap or rearranged atoms, as about half of those in a test of junctions did.", "warnings": ["Nothing tests whether the two crystals would react, or whether this interface could be grown. Other faces, endings or oxygen contents can give very different values."], "substrate": {"formula": "MgB4", "space_group": "Pnma", "lattice_lengths_A": [5.467, 4.377, 7.393], "face": "(001)", "cells_in_the_ending": 1, "outer_planes_before_relaxing": "MgB₂, B₂ at 0.7 Å, B₂ at 1.6 Å, MgB₂ at 2.2 Å", "hse06_gap_eV": 0.67, "spin_orbit_coupling_included": false, "bare_ionisation_energy_eV": 3.85, "bare_electron_affinity_eV": 3.17}, "film": {"formula": "MgF2", "space_group": "P4_2/mnm", "lattice_lengths_A": [4.586, 4.586, 3.027], "face": "(101)", "cells_in_the_ending": 1, "outer_planes_before_relaxing": "F₂, Mg₂ at 0.8 Å, F₂ at 1.5 Å, F₂ at 2.5 Å", "hse06_gap_eV": 9.63, "spin_orbit_coupling_included": false, "bare_ionisation_energy_eV": 10.81, "bare_electron_affinity_eV": 1.17}, "fit": "1 cell of MgF₂(101) on 1 of MgB₄(001), with [010] along [010], in 23.9 Å² and 108 atoms; the film is strained by −0.5% and −4.6% in the plane and +2.3% along its normal", "values": {"valence_offset_eV": -7.11, "conduction_offset_eV": 1.85, "work_of_separation_J_per_m2": 1.13, "shortest_distance_across_A": 2.01, "interface_dipole_eV": -0.15, "alignment": "straddling (type I), with the lower conduction edge in MgB₄ and the higher valence edge in MgB₄"}, "standard_errors": {}, "definitions": {"valence_offset_eV": "The film's valence edge less the substrate's.", "conduction_offset_eV": "The film's conduction edge less the substrate's.", "work_of_separation_J_per_m2": "The energy to part the interface into two relaxed slabs, with the film still strained.", "shortest_distance_across_A": "The shortest distance between an atom of the substrate and one of the film.", "interface_dipole_eV": "How far joining raises the film's levels against the substrate's, from where a common vacuum level puts them."}, "search": ["the learned potential PET-MAD, with D3's dispersion, relaxed 32 placings of 2 pairs of endings, and has a work of separation of 1.21 J/m² for this one", "MgB₄ ends, before relaxing and in one cell of its face, in MgB₂, B₂ at 0.7 Å, B₂ at 1.6 Å, MgB₂ at 2.2 Å", "MgF₂ ends, before relaxing and in one cell of its face, in F₂, Mg₂ at 0.8 Å, F₂ at 1.5 Å, F₂ at 2.5 Å"], "other_endings": ["in the same DFT with MgB₄ ending in B₂, MgB₂ at 0.6 Å, MgB₂ at 2.2 Å, B₂ at 2.8 Å, which ranks 0.05 J/m² behind: valence offset −7.15 eV, conduction offset +1.81 eV, dipole −0.70 eV and work of separation 0.98 J/m²"], "bonding": "shortest distance across 2.01 Å (F–Mg, the film's atom first); contacts within 1.17 times their covalent radii and 0.7 Å of both atoms' shortest: F–Mg 8.4 per nm² at 2.01–2.16 Å", "structure": {"cell_A": [[4.377, 0.0, 0.0], [0.0, 5.467, 0.0], [0.0, 0.0, 56.0]], "symbols": "B B Mg B B B B Mg B B B B Mg B B B B Mg B B B B Mg B B B B Mg B B B B Mg B B B B Mg B B B B Mg B B B B Mg B B B B Mg B B B B Mg B B F F Mg Mg F F F F Mg Mg F F F F Mg Mg F F F F Mg Mg F F F F Mg Mg F F F F Mg Mg F F F F Mg Mg F F F F Mg Mg F F", "substrate_atoms": 60, "positions_from_the_learned_potential_A": [[3.28, 1.11, 6.96], [3.28, 2.82, 7.17], [1.08, 5.26, 6.88], [0.27, 1.96, 7.54], [1.91, 1.96, 7.54], [4.13, 3.46, 8.49], [2.43, 3.46, 8.49], [3.28, 0.23, 9.06], [1.09, 2.44, 9.15], [1.09, 4.26, 9.15], [1.09, 1.52, 10.6], [1.09, 5.16, 10.64], [3.29, 2.98, 10.72], [4.12, 0.72, 11.27], [2.44, 0.72, 11.27], [0.25, 4.74, 12.21], [1.93, 4.74, 12.21], [1.09, 2.49, 12.77], [3.28, 0.29, 12.83], [3.28, 3.94, 12.87], [3.28, 1.21, 14.31], [3.28, 3.02, 14.35], [1.09, 5.22, 14.41], [0.25, 2.0, 14.97], [1.93, 2.0, 14.97], [4.12, 3.46, 15.9], [2.44, 3.46, 15.9], [3.28, 0.24, 16.46], [1.09, 2.45, 16.53], [1.09, 4.26, 16.56], [1.09, 1.53, 18.01], [1.09, 5.18, 18.04], [3.28, 2.98, 18.11], [4.12, 0.73, 18.67], [2.44, 0.73, 18.67], [0.25, 4.74, 19.6], [1.93, 4.74, 19.6], [1.09, 2.49, 20.16], [3.28, 0.29, 20.23], [3.28, 3.94, 20.26], [3.28, 1.21, 21.7], [3.28, 3.02, 21.74], [1.09, 5.22, 21.81], [0.25, 2.0, 22.37], [1.93, 2.0, 22.37], [4.12, 3.46, 23.3], [2.45, 3.46, 23.3], [3.28, 0.25, 23.86], [1.09, 2.43, 23.94], [1.1, 4.26, 23.95], [1.09, 1.54, 25.43], [1.08, 5.18, 25.4], [3.31, 2.95, 25.55], [4.13, 0.74, 26.07], [2.42, 0.74, 26.08], [0.27, 4.68, 26.96], [1.91, 4.7, 26.98], [1.18, 2.59, 27.86], [3.28, 0.07, 27.36], [3.29, 3.86, 27.64], [3.08, 4.97, 49.12], [2.57, 2.24, 49.11], [1.86, 0.7, 48.28], [3.79, 3.43, 48.28], [0.4, 1.82, 47.57], [0.87, 4.56, 47.56], [3.05, 3.34, 46.47], [2.6, 0.6, 46.47], [1.71, 4.5, 45.72], [3.94, 1.77, 45.72], [0.41, 0.2, 44.91], [0.86, 2.93, 44.91], [3.05, 1.73, 43.92], [2.59, 4.46, 43.92], [1.73, 2.88, 43.12], [3.92, 0.14, 43.12], [0.4, 4.03, 42.33], [0.87, 1.29, 42.33], [3.05, 0.07, 41.34], [2.59, 2.8, 41.33], [1.73, 1.22, 40.54], [3.92, 3.95, 40.54], [0.4, 2.37, 39.74], [0.87, 5.1, 39.75], [3.05, 3.88, 38.75], [2.59, 1.14, 38.75], [1.73, 5.03, 37.96], [3.92, 2.29, 37.96], [0.4, 0.71, 37.16], [0.87, 3.44, 37.16], [3.05, 2.22, 36.17], [2.59, 4.95, 36.17], [1.73, 3.37, 35.37], [3.92, 0.63, 35.37], [0.41, 4.53, 34.57], [0.86, 1.8, 34.55], [3.06, 0.59, 33.55], [2.57, 3.33, 33.54], [1.73, 1.74, 32.77], [3.93, 4.47, 32.8], [0.35, 2.86, 31.98], [0.88, 0.16, 31.98], [3.14, 4.52, 30.96], [2.58, 1.66, 30.88], [1.67, 0.04, 30.21], [3.84, 2.89, 30.15], [0.55, 1.35, 29.27], [1.08, 3.79, 29.61]], "relaxed_positions_A": [[3.28, 1.11, 6.96], [3.28, 2.82, 7.17], [1.08, 5.26, 6.88], [0.27, 1.96, 7.54], [1.91, 1.96, 7.54], [4.13, 3.46, 8.49], [2.43, 3.46, 8.49], [3.28, 0.23, 9.06], [1.09, 2.44, 9.15], [1.09, 4.26, 9.15], [1.09, 1.52, 10.6], [1.09, 5.16, 10.64], [3.29, 2.98, 10.72], [4.12, 0.72, 11.27], [2.44, 0.72, 11.27], [0.25, 4.74, 12.21], [1.93, 4.74, 12.21], [1.09, 2.49, 12.77], [3.28, 0.29, 12.83], [3.28, 3.94, 12.87], [3.28, 1.21, 14.31], [3.28, 3.02, 14.35], [1.09, 5.22, 14.41], [0.25, 2.0, 14.97], [1.93, 2.0, 14.97], [4.12, 3.46, 15.9], [2.44, 3.46, 15.9], [3.28, 0.24, 16.46], [1.09, 2.45, 16.53], [1.09, 4.26, 16.56], [1.09, 1.53, 18.01], [1.09, 5.18, 18.04], [3.28, 2.98, 18.11], [4.12, 0.73, 18.67], [2.44, 0.73, 18.67], [0.25, 4.74, 19.6], [1.93, 4.74, 19.6], [1.09, 2.49, 20.16], [3.28, 0.29, 20.23], [3.28, 3.94, 20.26], [3.28, 1.21, 21.7], [3.28, 3.02, 21.74], [1.09, 5.22, 21.81], [0.25, 2.0, 22.37], [1.93, 2.0, 22.37], [4.12, 3.46, 23.3], [2.45, 3.46, 23.3], [3.27, 0.23, 23.84], [1.09, 2.46, 23.93], [1.1, 4.27, 23.94], [1.08, 1.55, 25.43], [1.07, 5.22, 25.38], [3.32, 2.93, 25.53], [4.12, 0.72, 26.03], [2.42, 0.73, 26.04], [0.27, 4.67, 26.96], [1.88, 4.7, 27.0], [1.15, 2.58, 27.81], [3.27, 0.03, 27.34], [3.27, 3.87, 27.64], [3.07, 4.95, 49.11], [2.56, 2.21, 49.11], [1.85, 0.67, 48.28], [3.78, 3.41, 48.28], [0.39, 1.8, 47.56], [0.86, 4.53, 47.56], [3.04, 3.31, 46.46], [2.59, 0.58, 46.47], [1.7, 4.47, 45.71], [3.93, 1.74, 45.71], [0.4, 0.17, 44.91], [0.85, 2.91, 44.91], [3.04, 1.7, 43.91], [2.58, 4.43, 43.91], [1.72, 2.85, 43.12], [3.91, 0.12, 43.12], [0.39, 4.0, 42.32], [0.86, 1.27, 42.32], [3.04, 0.04, 41.33], [2.58, 2.78, 41.33], [1.72, 1.19, 40.53], [3.91, 3.92, 40.53], [0.39, 2.34, 39.74], [0.86, 5.07, 39.74], [3.04, 3.85, 38.74], [2.58, 1.12, 38.74], [1.72, 5.0, 37.95], [3.91, 2.27, 37.95], [0.39, 0.68, 37.15], [0.86, 3.42, 37.15], [3.04, 2.19, 36.16], [2.58, 4.93, 36.16], [1.72, 3.34, 35.36], [3.91, 0.61, 35.36], [0.39, 4.5, 34.57], [0.85, 1.77, 34.56], [3.04, 0.56, 33.56], [2.56, 3.3, 33.55], [1.72, 1.72, 32.75], [3.92, 4.44, 32.78], [0.33, 2.83, 31.98], [0.86, 0.13, 31.97], [3.1, 4.48, 30.98], [2.58, 1.62, 30.89], [1.65, 0.01, 30.17], [3.81, 2.87, 30.12], [0.53, 1.34, 29.26], [1.05, 3.77, 29.61]], "largest_force_eV_per_A": 0.019}, "run_times": ["structure search with the learned potential PET-MAD and D3 (108 atoms): 220 s on 16 vCPUs (AMD EPYC).", "r²SCAN+rVV10 potentials and edges of a bulk crystal in our DFT code, 2 runs (6 to 20 atoms): 3 to 4 s each on 16 vCPUs (AMD EPYC).", "HSE06 band edges of a bulk crystal in our DFT code, 2 runs (6 to 20 atoms): 5 to 6 s each on 16 vCPUs (AMD EPYC, Intel Xeon).", "r²SCAN+rVV10 relaxation of a slab in our DFT code, 5 runs (48 to 108 atoms): 72 to 220 s each on 16 vCPUs (AMD EPYC, Intel Xeon).", "r²SCAN+rVV10 single point of a slab in our DFT code, 5 runs (48 to 108 atoms): 18 to 187 s each on 16 vCPUs (AMD EPYC, Intel Xeon)."]}